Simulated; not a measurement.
{"series": "Sn in silicides, between the sites", "what_changes": "the host", "about": "These values are gathered from the members' own records, and the series may have further members that aren't given here. A pair of members is compared in the methods that have both. The methods disagree on it if two put it in opposite orders, each by more than any stated margin, and it's otherwise too close to tell if one is within that margin. Signs are counted likewise. A percentage is null where the mean size is within the margin. Agreement between methods doesn't show that they're right.", "quantities": [{"quantity": "the solution energy from the guest's element, in eV", "methods_and_checks": [{"for": ["C49 TiSi₂", "TiSi", "TiSi₂", "Ti₅Si₃", "CoSi₂", "NiSi", "NiSi₂", "Ni₂Si", "Ni₃Si", "ZrSi₂", "NbSi₂", "MoSi₂", "Mo₃Si", "CsCl-type RuSi", "RhSi", "Pd₂Si", "TaSi₂", "WSi₂", "IrSi"], "about": "Calculated in the DFT code at 0 K, at r²SCAN's structures, which began from a learned potential's search. The other methods are single points. These solution energies haven't been checked against measurements."}, {"for": ["VSi₂", "CoSi"], "about": "The other methods are single points. These solution energies haven't been checked against measurements."}], "members": [{"member": "C49 TiSi₂", "note": "In its lowest form the guest has taken a host atom's site, and pushed that atom out.", "r²SCAN": 5.93, "PBEsol": 5.87, "RPBE": 5.64, "optB86b-vdW": 5.76}, {"member": "TiSi", "note": "In its lowest form the guest has taken a host atom's site, and pushed that atom out.", "r²SCAN": 5.8, "PBEsol": 5.53, "RPBE": 5.5, "optB86b-vdW": 5.57}, {"member": "TiSi₂", "note": "In its lowest form the guest has taken a host atom's site, and pushed that atom out.", "r²SCAN": 3.55, "PBEsol": 3.68, "RPBE": 3.6, "optB86b-vdW": 3.54}, {"member": "Ti₅Si₃", "note": "In its lowest form the guest has taken a host atom's site, and pushed that atom out.", "r²SCAN": 1.03, "PBEsol": 0.85, "RPBE": 1.06, "optB86b-vdW": 0.87}, {"member": "VSi₂"}, {"member": "CoSi"}, {"member": "CoSi₂", "note": "In its lowest form the guest has taken a host atom's site, and pushed that atom out.", "r²SCAN": 3.19, "PBEsol": 2.99, "RPBE": 3.01, "optB86b-vdW": 3.14}, {"member": "NiSi", "note": "In its lowest form the guest has taken a host atom's site, and pushed that atom out.", "r²SCAN": 4.33, "PBEsol": 4.22, "RPBE": 4.07, "optB86b-vdW": 4.21}, {"member": "NiSi₂", "note": "In its lowest form the guest has taken a host atom's site, and pushed that atom out.", "r²SCAN": 5.79, "PBEsol": 5.06, "RPBE": 4.75, "optB86b-vdW": 4.93}, {"member": "Ni₂Si", "note": "In its lowest form the guest has taken a host atom's site, and pushed that atom out.", "r²SCAN": 5.16, "PBEsol": 5.07, "RPBE": 4.72, "optB86b-vdW": 4.91}, {"member": "Ni₃Si", "note": "In its lowest form the guest has taken a host atom's site, and pushed that atom out. A structure with a host atom further away lies about 0.8 eV lower, and isn't counted. Its own record lists a doubt.", "r²SCAN": 5.28, "PBEsol": 5.12, "RPBE": 4.59, "optB86b-vdW": 4.77}, {"member": "ZrSi₂", "note": "In its lowest form the guest has taken a host atom's site, and pushed that atom out.", "r²SCAN": 3.83, "PBEsol": 3.81, "RPBE": 3.84, "optB86b-vdW": 3.92}, {"member": "NbSi₂", "note": "In its lowest form the guest has taken a host atom's site, and pushed that atom out.", "r²SCAN": 4.41, "PBEsol": 4.5, "RPBE": 4.47, "optB86b-vdW": 4.39}, {"member": "MoSi₂", "note": "In its lowest form the guest has taken a host atom's site, and pushed that atom out. Its own record lists a doubt.", "r²SCAN": 7.1, "PBEsol": 7.0, "RPBE": 6.85, "optB86b-vdW": 6.76}, {"member": "Mo₃Si", "note": "In its lowest form the guest has taken a host atom's site, and pushed that atom out.", "r²SCAN": 7.6, "PBEsol": 7.48, "RPBE": 7.13, "optB86b-vdW": 7.25}, {"member": "CsCl-type RuSi", "note": "In its lowest form the guest has taken a host atom's site, and pushed that atom out.", "r²SCAN": 8.49, "PBEsol": 8.33, "RPBE": 7.82, "optB86b-vdW": 7.88}, {"member": "RhSi", "note": "In its lowest form the guest has taken a host atom's site, and pushed that atom out.", "r²SCAN": 3.25, "PBEsol": 3.54, "RPBE": 3.23, "optB86b-vdW": 3.3}, {"member": "Pd₂Si", "note": "Its own record lists a doubt.", "r²SCAN": 0.58, "PBEsol": 0.74, "RPBE": 0.51, "optB86b-vdW": 0.7}, {"member": "TaSi₂", "note": "In its lowest form the guest has taken a host atom's site, and pushed that atom out.", "r²SCAN": 5.63, "PBEsol": 5.58, "RPBE": 5.54, "optB86b-vdW": 5.46}, {"member": "WSi₂", "note": "In its lowest form the guest has taken a host atom's site, and pushed that atom out. Its own record lists a doubt.", "r²SCAN": 8.29, "PBEsol": 8.16, "RPBE": 7.99, "optB86b-vdW": 7.9}, {"member": "IrSi", "note": "In its lowest form the guest has taken a host atom's site, and pushed that atom out.", "r²SCAN": 2.74, "PBEsol": 2.99, "RPBE": 2.74, "optB86b-vdW": 2.76}]}, {"quantity": "the migration barrier as an interstitial, along the easiest direction, in eV", "methods_and_checks": [{"for": ["C49 TiSi₂", "TiSi", "TiSi₂", "Ti₅Si₃", "CoSi₂", "NiSi", "NiSi₂", "Ni₂Si", "Ni₃Si", "ZrSi₂", "NbSi₂", "MoSi₂", "Mo₃Si", "CsCl-type RuSi", "RhSi", "Pd₂Si", "TaSi₂", "WSi₂", "IrSi"], "about": "Calculated in the DFT code at 0 K, at r²SCAN's structures, which began from a learned potential's search. The other methods are single points. Interstitials' barriers in compounds haven't been checked against measurements."}, {"for": ["VSi₂", "CoSi"], "about": "The other methods are single points. Interstitials' barriers in compounds haven't been checked against measurements."}], "members": [{"member": "C49 TiSi₂", "note": "In its lowest form the guest has taken a host atom's site, and pushed that atom out.", "r²SCAN": 2.15, "PBEsol": 2.24, "RPBE": 2.02, "optB86b-vdW": 2.14}, {"member": "TiSi", "note": "In its lowest form the guest has taken a host atom's site, and pushed that atom out.", "r²SCAN": 2.35, "PBEsol": 2.24, "RPBE": 2.18, "optB86b-vdW": 2.16}, {"member": "TiSi₂", "note": "In its lowest form the guest has taken a host atom's site, and pushed that atom out.", "r²SCAN": 1.74, "PBEsol": 1.73, "RPBE": 1.56, "optB86b-vdW": 1.61}, {"member": "Ti₅Si₃", "note": "In its lowest form the guest has taken a host atom's site, and pushed that atom out. Its own record lists a doubt.", "r²SCAN": 2.94, "PBEsol": 2.87, "RPBE": 2.84, "optB86b-vdW": 2.83}, {"member": "VSi₂"}, {"member": "CoSi"}, {"member": "CoSi₂", "note": "In its lowest form the guest has taken a host atom's site, and pushed that atom out.", "r²SCAN": 2.82, "PBEsol": 2.63, "RPBE": 2.48, "optB86b-vdW": 2.52}, {"member": "NiSi", "note": "In its lowest form the guest has taken a host atom's site, and pushed that atom out.", "r²SCAN": 1.74, "PBEsol": 1.63, "RPBE": 1.56, "optB86b-vdW": 1.65}, {"member": "NiSi₂", "note": "In its lowest form the guest has taken a host atom's site, and pushed that atom out.", "r²SCAN": 2.03, "PBEsol": 1.92, "RPBE": 1.69, "optB86b-vdW": 1.71}, {"member": "Ni₂Si", "note": "In its lowest form the guest has taken a host atom's site, and pushed that atom out. Its own record lists a doubt.", "r²SCAN": 2.12, "PBEsol": 2.09, "RPBE": 1.78, "optB86b-vdW": 1.86}, {"member": "Ni₃Si", "note": "In its lowest form the guest has taken a host atom's site, and pushed that atom out. A structure with a host atom further away lies about 0.8 eV lower, and isn't counted. Its own record lists a doubt.", "r²SCAN": 1.89, "PBEsol": 1.86, "RPBE": 1.58, "optB86b-vdW": 1.69}, {"member": "ZrSi₂", "note": "In its lowest form the guest has taken a host atom's site, and pushed that atom out.", "r²SCAN": 2.01, "PBEsol": 2.0, "RPBE": 1.83, "optB86b-vdW": 1.99}, {"member": "NbSi₂", "note": "In its lowest form the guest has taken a host atom's site, and pushed that atom out.", "r²SCAN": 2.27, "PBEsol": 2.2, "RPBE": 2.13, "optB86b-vdW": 2.15}, {"member": "MoSi₂", "note": "In its lowest form the guest has taken a host atom's site, and pushed that atom out. Its own record lists a doubt.", "r²SCAN": 2.77, "PBEsol": 2.66, "RPBE": 2.58, "optB86b-vdW": 2.54}, {"member": "Mo₃Si", "note": "In its lowest form the guest has taken a host atom's site, and pushed that atom out.", "r²SCAN": 3.32, "PBEsol": 3.24, "RPBE": 3.15, "optB86b-vdW": 3.17}, {"member": "CsCl-type RuSi", "note": "In its lowest form the guest has taken a host atom's site, and pushed that atom out.", "r²SCAN": 3.18, "PBEsol": 2.94, "RPBE": 2.81, "optB86b-vdW": 2.78}, {"member": "RhSi", "note": "In its lowest form the guest has taken a host atom's site, and pushed that atom out.", "r²SCAN": 2.42, "PBEsol": 2.43, "RPBE": 2.2, "optB86b-vdW": 2.36}, {"member": "Pd₂Si", "note": "Its own record lists a doubt.", "r²SCAN": 2.85, "PBEsol": 2.93, "RPBE": 2.6, "optB86b-vdW": 2.77}, {"member": "TaSi₂", "note": "In its lowest form the guest has taken a host atom's site, and pushed that atom out.", "r²SCAN": 2.37, "PBEsol": 2.26, "RPBE": 2.19, "optB86b-vdW": 2.22}, {"member": "WSi₂", "note": "In its lowest form the guest has taken a host atom's site, and pushed that atom out. Its own record lists a doubt.", "r²SCAN": 2.86, "PBEsol": 2.72, "RPBE": 2.63, "optB86b-vdW": 2.59}, {"member": "IrSi", "note": "In its lowest form the guest has taken a host atom's site, and pushed that atom out.", "r²SCAN": 2.44, "PBEsol": 2.18, "RPBE": 2.12, "optB86b-vdW": 2.25}]}]}